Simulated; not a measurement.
{"series": "Adsorption of the fluorocarbons on fluorinated α-Al₂O₃(0001), with 15.3 bridging F per nm²", "what_changes": "the carbon frame", "about": "These values are gathered from the members' own records, and the series may have further members that aren't given here. A pair of members is compared in the methods that have both. The methods disagree on it if two put it in opposite orders, each by more than any stated margin, and it's otherwise too close to tell if one is within that margin. Signs are counted likewise. A percentage is null where the mean size is within the margin. Agreement between methods doesn't show that they're right.", "quantities": [{"quantity": "adsorption energy, in eV", "methods_and_checks": ["Plane-wave PAW DFT, with one adsorbate in a periodic slab's cell. A learned potential proposed the poses, r²SCAN+rVV10 relaxed the best, and the other functionals took its lowest structure, which they relaxed again on metals and left as it was elsewhere, so another form may be lower in them. Each value is for the lowest structure found in which the adsorbate stays whole, counted from the clean slab and the free adsorbate, and is negative for binding. A member that reacted in every start, or in effect in its lowest structure, is missing. Reactions weren't searched for and no barrier was calculated, so a member with no remark on a lower product may be only metastable too. Members can also differ in their cell, as each one's coverage shows, and unlike surfaces in their slab's thickness and in how fully they're ended."], "members": [{"member": "CF4", "note": "0.7 per nm²; no bond to the surface; its class is unchecked against measurements", "r²SCAN+rVV10": -0.21, "rev-vdW-DF2": -0.14, "RPBE-D3": -0.11, "HSE06-D3": -0.15, "ωB97M-V": -0.19}, {"member": "C4F6", "note": "0.7 per nm²; no bond to the surface; its class is unchecked against measurements", "r²SCAN+rVV10": -0.45, "rev-vdW-DF2": -0.29, "RPBE-D3": -0.24, "HSE06-D3": -0.34, "ωB97M-V": -0.39}, {"member": "C4F8", "note": "0.7 per nm²; no bond to the surface; its class is unchecked against measurements", "r²SCAN+rVV10": -0.33, "rev-vdW-DF2": -0.23, "RPBE-D3": -0.19, "HSE06-D3": -0.26, "ωB97M-V": -0.32}], "agreement": {"margin": 0.05, "all methods": {"on_each_member's_sign": {"agree": 3, "disagree": 0}, "on_each_pair's_order": {"agree": 2, "disagree": 0, "too_close_to_tell": 1}}, "rev-vdW-DF2 against r²SCAN+rVV10": {"on_each_member's_sign": {"agree": 3, "disagree": 0}, "on_each_pair's_order": {"agree": 3, "disagree": 0}, "mean_difference": 0.11, "mean_absolute_difference_as_percent_of_the_mean_size": 33.3, "mean_absolute_difference_in_changes_between_members_as_percent_of_their_mean_size": 37.5}, "RPBE-D3 against r²SCAN+rVV10": {"on_each_member's_sign": {"agree": 3, "disagree": 0}, "on_each_pair's_order": {"agree": 2, "disagree": 0, "too_close_to_tell": 1}, "mean_difference": 0.15, "mean_absolute_difference_as_percent_of_the_mean_size": 45.5, "mean_absolute_difference_in_changes_between_members_as_percent_of_their_mean_size": 45.8}, "HSE06-D3 against r²SCAN+rVV10": {"on_each_member's_sign": {"agree": 3, "disagree": 0}, "on_each_pair's_order": {"agree": 3, "disagree": 0}, "mean_difference": 0.08, "mean_absolute_difference_as_percent_of_the_mean_size": 24.2, "mean_absolute_difference_in_changes_between_members_as_percent_of_their_mean_size": 20.8}, "ωB97M-V against r²SCAN+rVV10": {"on_each_member's_sign": {"agree": 3, "disagree": 0}, "on_each_pair's_order": {"agree": 3, "disagree": 0}, "mean_difference": 0.03, "mean_absolute_difference_as_percent_of_the_mean_size": 9.1, "mean_absolute_difference_in_changes_between_members_as_percent_of_their_mean_size": 20.8}}}]}